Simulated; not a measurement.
{"series": "Adsorption of O on hydroxylated HfO₂", "what_changes": "its form and face", "about": "These values are gathered from the members' own records, and the series may have further members that aren't given here. A pair of members is compared in the methods that have both. The methods disagree on it if two put it in opposite orders, each by more than any stated margin, and it's otherwise too close to tell if one is within that margin. Signs are counted likewise. A percentage is null where the mean size is within the margin. Agreement between methods doesn't show that they're right.", "quantities": [{"quantity": "adsorption energy, in eV", "methods_and_checks": ["Plane-wave PAW DFT, with one adsorbate in a periodic slab's cell. A learned potential proposed the poses, r²SCAN+rVV10 relaxed the best, and the other functionals took its lowest structure, which they relaxed again on metals and left as it was elsewhere, so another form may be lower in them. Each value is for the lowest structure found in which the adsorbate stays whole, counted from the clean slab and the free adsorbate, and is negative for binding. A member that reacted in every start, or in effect in its lowest structure, is missing. Reactions weren't searched for and no barrier was calculated, so a member with no remark on a lower product may be only metastable too. Members can also differ in their cell, as each one's coverage shows, and unlike surfaces in their slab's thickness and in how fully they're ended."], "members": [{"member": "hydroxylated monoclinic HfO₂(-111), with 2.3 terminal OH and 2.3 bridging OH per nm²", "note": "0.8 per nm²; O bonded to the surface's Hf at 2.12 Å; its class is unchecked against measurements", "r²SCAN+rVV10": -2.61, "rev-vdW-DF2": -2.84, "RPBE-D3": -2.34, "HSE06-D3": -2.37, "ωB97M-V": -2.41}, {"member": "hydroxylated monoclinic HfO₂(001), with 7.6 bridging OH per nm²", "note": "0.9 per nm²; O bonded to the surface's Hf at 2.07 Å, hydrogen-bonded; its class is unchecked against measurements", "r²SCAN+rVV10": -2.33, "rev-vdW-DF2": -2.64, "RPBE-D3": -2.16, "HSE06-D3": -2.15, "ωB97M-V": -2.21}, {"member": "amorphous HfO₂ with 6.7 OH per nm²", "note": "0.8 per nm²; O bonded to the surface's Hf at 2.15 Å, with 1 Hf–O bond of the slab opened, reaching below the outermost atoms; its class is unchecked against measurements", "r²SCAN+rVV10": -2.64, "rev-vdW-DF2": -2.89, "RPBE-D3": -2.43, "HSE06-D3": -2.41, "ωB97M-V": -2.43}], "agreement": {"margin": 0.05, "all methods": {"on_each_member's_sign": {"agree": 3, "disagree": 0}, "on_each_pair's_order": {"agree": 2, "disagree": 0, "too_close_to_tell": 1}}, "rev-vdW-DF2 against r²SCAN+rVV10": {"on_each_member's_sign": {"agree": 3, "disagree": 0}, "on_each_pair's_order": {"agree": 2, "disagree": 0, "too_close_to_tell": 1}, "mean_difference": -0.263, "mean_absolute_difference_as_percent_of_the_mean_size": 10.4, "mean_absolute_difference_in_changes_between_members_as_percent_of_their_mean_size": 25.8}, "RPBE-D3 against r²SCAN+rVV10": {"on_each_member's_sign": {"agree": 3, "disagree": 0}, "on_each_pair's_order": {"agree": 2, "disagree": 0, "too_close_to_tell": 1}, "mean_difference": 0.217, "mean_absolute_difference_as_percent_of_the_mean_size": 8.6, "mean_absolute_difference_in_changes_between_members_as_percent_of_their_mean_size": 32.3}, "HSE06-D3 against r²SCAN+rVV10": {"on_each_member's_sign": {"agree": 3, "disagree": 0}, "on_each_pair's_order": {"agree": 2, "disagree": 0, "too_close_to_tell": 1}, "mean_difference": 0.217, "mean_absolute_difference_as_percent_of_the_mean_size": 8.6, "mean_absolute_difference_in_changes_between_members_as_percent_of_their_mean_size": 19.4}, "ωB97M-V against r²SCAN+rVV10": {"on_each_member's_sign": {"agree": 3, "disagree": 0}, "on_each_pair's_order": {"agree": 2, "disagree": 0, "too_close_to_tell": 1}, "mean_difference": 0.177, "mean_absolute_difference_as_percent_of_the_mean_size": 7.0, "mean_absolute_difference_in_changes_between_members_as_percent_of_their_mean_size": 29.0}}}]}